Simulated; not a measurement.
{"material": "P4/nmm AgLaOS(001) on Immm Sr₂PdO₃(001)", "family": "junctions of semiconductors and insulators", "design": {"substrate": "Sr2PdO3", "film": "AgLaOS", "fit": 1}, "method": "One abrupt interface between two stoichiometric slabs in vacuum, at 0 K, with the film strained to the substrate. Indices are on the axes of each space group's standard setting. Each crystal was relaxed beforehand in r²SCAN+rVV10 in VASP. The learned potential PET-MAD ranked its faces and endings, and with D3 chose the arrangement, and but for magnetic metals and some other magnets set the film's thinning and inner displacements and each slab's far face, which DFT holds as they are. r²SCAN+rVV10 in our DFT code (PAW, 480 eV, dipole correction) relaxed up to 6 Å on each side of the interface, and the same atoms of each slab alone, for up to three pairs of endings. The values are those of the pair with the highest work of separation less the cost of its two cuts, which is the potential's less what the bare slabs gain in DFT. Band edges are those of the unstrained bulk crystals in HSE06, plus any spin–orbit shift from r²SCAN in VASP, lined up by the atoms' potentials in each slab's middle, and followed to the interface along any field there.", "check_against_measurements": {"summary": "The valence offsets were compared with published measurements on 103 pairs, whatever face was measured, and the conduction offsets on 40, many of them derived from measured gaps. They were 0.91 and 0.93 eV off (root mean square). Half of the valence offsets were within 0.38 eV, but 19 missed by over 1 eV, and the worst by 3.9 eV. Sorted afterwards, those with a face that is said to be made neutral by a partly filled plane, or with a warning of a field, did no better than predicting no change, and those with a gap of over 6 eV were about 1.2 eV off. The work and the dipole are unchecked. About a fifth of the library was added after this comparison: most of its magnets, ordered alloys and semimetals, every crystal of over 24 atoms, and those with Pr, Nd or a noble gas.", "properties": {"valence offset": {"bar": "missed, with a mean error in a change of 0.92 eV, against a bar of 0.35 and 1.76 for predicting no change", "least_change_taken_as_resolved": "0.95 eV"}, "conduction offset": {"bar": "missed, with a mean error in a change of 0.70 eV, against a bar of 0.35 and 1.42 for predicting no change", "least_change_taken_as_resolved": "0.95 eV"}}}, "known_limit": "Our DFT code often warns that a k-mesh, which is shifted off Γ, lacks the crystal's symmetry. For 107 bulk crystals with that warning, the HSE06 gaps were within 0.1 eV of VASP's. Its effect on the slabs is untested.", "warnings": ["Nothing tests how far the two crystals would react in time, or whether this interface could be grown. Other faces, endings or oxygen contents can give very different values."], "caution": "Some of these results are doubtful; see the notes after them.", "substrate": {"formula": "Sr2PdO3", "space_group": "Immm", "lattice_lengths_A": [3.518, 3.992, 12.779], "face": "(001)", "cells_in_the_ending": 1, "outer_planes_before_relaxing": "SrO, PdO at 2.0 Å", "on_the_relaxed_bare_face": "each element's outermost atom lies at a depth of 0.0 Å for O, 0.2 Å for Sr and 2.0 Å for Pd", "hse06_gap_eV": 2.03, "r2scan_rvv10_gap_without_spin_orbit_coupling_eV": 0.57, "spin_orbit_coupling_included": true, "bare_ionisation_energy_eV": 3.9, "bare_electron_affinity_eV": 1.87}, "film": {"formula": "AgLaOS", "space_group": "P4/nmm", "lattice_lengths_A": [4.052, 4.052, 9.009], "face": "(001)", "cells_in_the_ending": 1, "outer_planes_before_relaxing": "Ag, S at 1.7 Å (the cut goes through a plane of Ag₂, and leaves it partly filled, with Ag)", "on_the_relaxed_bare_face": "each element's outermost atom lies at a depth of 0.0 Å for Ag, 1.1 Å for S, 2.7 Å for La and 3.9 Å for O", "note": "The lattice lengths are the unstrained crystal's, and the bare levels the strained film's.", "hse06_gap_eV": 2.39, "r2scan_rvv10_gap_without_spin_orbit_coupling_eV": 1.77, "spin_orbit_coupling_included": true, "bare_ionisation_energy_eV": 5.06, "bare_electron_affinity_eV": 2.67}, "fit": "5 cells of AgLaOS(001) on 6 of Sr₂PdO₃(001), with [100] along [010], in 84.3 Å² and 224 atoms; the film is strained by +4.2% and −1.5% in the plane and −1.4% along its normal", "values": {"valence_offset_eV": 0.33, "conduction_offset_eV": 0.69, "work_of_separation_J_per_m2": 0.93, "shortest_distance_across_A": 2.22, "interface_dipole_eV": 1.49, "alignment": "staggered (type II), with the lower conduction edge in Sr₂PdO₃ and the higher valence edge in AgLaOS"}, "standard_errors": {}, "definitions": {"valence_offset_eV": "The film's valence edge less the substrate's.", "conduction_offset_eV": "The film's conduction edge less the substrate's.", "work_of_separation_J_per_m2": "The energy to part the interface into two relaxed slabs, with the film still strained.", "shortest_distance_across_A": "The shortest distance between an atom of the substrate and one of the film.", "interface_dipole_eV": "How far joining raises the film's levels against the substrate's, from where a common vacuum level puts them."}, "search": ["the learned potential PET-MAD, with D3's dispersion, relaxed 32 placings, and has a work of separation of 0.97 J/m² for this one", "Sr₂PdO₃ ends, before relaxing and in one cell of its face, in SrO, PdO at 2.0 Å", "AgLaOS ends, before relaxing and in one cell of its face, in Ag, S at 1.7 Å (the cut goes through a plane of Ag₂, and leaves it partly filled, with Ag)"], "other_endings": [], "bonding": "shortest distance across 2.22 Å (Ag–O, the film's atom first); contacts within 1.17 times their covalent radii and 0.7 Å of both atoms' shortest: Ag–O 3.6 per nm² at 2.22–2.25 Å, Ag–Sr 2.4 per nm² at 3.13 Å", "structure": {"cell_A": [[0.0, 3.992, 0.0], [-21.11, 0.0, 0.0], [0.0, 0.0, 56.0]], "symbols": "O Sr Pd O Sr O O Sr Pd O Sr O O Sr Pd O Sr O O Sr Pd O Sr O O Sr Pd O Sr O O Sr Pd O Sr O O Sr Pd O Sr O O Sr Pd O Sr O O Sr Pd O Sr O O Sr Pd O Sr O O Sr Pd O Sr O O Sr Pd O Sr O O Sr Pd O Sr O O Sr Pd O Sr O O Sr Pd O Sr O O Sr Pd O Sr O O Sr Pd O Sr O O Sr Pd O Sr O O Sr Pd O Sr O O Sr Pd O Sr O O Sr Pd O Sr O O Sr Pd O Sr O O Sr Pd O Sr O O Sr Pd O Sr O Ag S La O O La S Ag Ag S La O O La S Ag Ag S La O O La S Ag Ag S La O O La S Ag Ag S La O O La S Ag Ag S La O O La S Ag Ag S La O O La S Ag Ag S La O O La S Ag Ag S La O O La S Ag Ag S La O O La S Ag", "substrate_atoms": 144, "positions_from_the_learned_potential_A": [[-15.83, 2.0, 6.88], [-14.08, 3.99, 7.02], [-15.83, 1.99, 8.92], [-15.84, 3.99, 8.84], [-17.59, 3.99, 10.78], [-15.83, 1.99, 10.97], [-17.59, 3.99, 13.25], [-15.83, 2.0, 13.42], [-17.59, 3.99, 15.3], [-17.59, 2.0, 15.3], [-15.83, 2.0, 17.17], [-17.59, 3.99, 17.34], [-15.83, 2.0, 19.64], [-14.07, 0.0, 19.81], [-15.83, 2.0, 21.69], [-15.83, 3.99, 21.69], [-17.59, 3.99, 23.56], [-15.83, 2.0, 23.73], [-17.57, 0.01, 26.02], [-15.83, 2.01, 26.14], [-17.44, 0.01, 28.06], [-17.62, 2.01, 28.12], [-15.73, 2.04, 29.85], [-14.09, 0.03, 29.98], [-12.31, 2.0, 6.88], [-10.56, 3.99, 7.02], [-12.31, 1.99, 8.92], [-12.32, 3.99, 8.84], [-14.08, 3.99, 10.78], [-12.31, 1.99, 10.97], [-14.07, 3.99, 13.25], [-12.31, 2.0, 13.42], [-14.07, 3.99, 15.3], [-14.07, 2.0, 15.3], [-12.31, 2.0, 17.17], [-14.07, 3.99, 17.34], [-12.31, 2.0, 19.64], [-10.56, 0.0, 19.81], [-12.31, 2.0, 21.69], [-12.31, 3.99, 21.69], [-14.07, 3.99, 23.56], [-12.31, 2.0, 23.73], [-14.09, 0.02, 25.94], [-12.31, 2.01, 26.15], [-14.12, 0.02, 27.96], [-14.02, 2.02, 28.01], [-12.41, 2.04, 29.86], [-10.7, 0.01, 30.14], [-8.79, 2.0, 6.88], [-7.04, 3.99, 7.02], [-8.79, 1.99, 8.92], [-8.8, 3.99, 8.84], [-10.56, 3.99, 10.78], [-8.79, 1.99, 10.97], [-10.56, 3.99, 13.25], [-8.8, 2.0, 13.42], [-10.56, 3.99, 15.3], [-10.56, 2.0, 15.3], [-8.8, 2.0, 17.17], [-10.56, 3.99, 17.34], [-8.8, 2.0, 19.64], [-7.04, 0.0, 19.81], [-8.8, 2.0, 21.69], [-8.8, 3.99, 21.69], [-10.56, 3.99, 23.56], [-8.8, 2.0, 23.73], [-10.58, 0.01, 26.03], [-8.8, 2.0, 26.21], [-10.68, 0.01, 28.07], [-10.51, 2.01, 28.12], [-8.93, 2.02, 30.01], [-7.11, 3.96, 30.16], [-5.28, 2.0, 6.88], [-3.52, 3.99, 7.02], [-5.28, 1.99, 8.92], [-5.28, 3.99, 8.84], [-7.04, 3.99, 10.78], [-5.28, 1.99, 10.97], [-7.04, 3.99, 13.25], [-5.28, 2.0, 13.42], [-7.04, 3.99, 15.3], [-7.04, 2.0, 15.3], [-5.28, 2.0, 17.17], [-7.04, 3.99, 17.34], [-5.28, 2.0, 19.64], [-3.52, 0.0, 19.81], [-5.28, 2.0, 21.69], [-5.28, 3.99, 21.69], [-7.04, 3.99, 23.56], [-5.28, 2.0, 23.73], [-7.06, 3.99, 26.05], [-5.28, 1.99, 26.25], [-7.13, 3.98, 28.1], [-7.01, 1.98, 28.23], [-5.32, 1.99, 30.06], [-3.51, 3.94, 30.14], [-1.76, 2.0, 6.88], [-0.0, 3.99, 7.02], [-1.76, 1.99, 8.92], [-1.77, 3.99, 8.84], [-3.52, 3.99, 10.78], [-1.76, 1.99, 10.97], [-3.52, 3.99, 13.25], [-1.76, 2.0, 13.42], [-3.52, 3.99, 15.3], [-3.52, 2.0, 15.3], [-1.76, 2.0, 17.17], [-3.52, 3.99, 17.34], [-1.76, 2.0, 19.64], [-0.0, 0.0, 19.81], [-1.76, 2.0, 21.69], [-1.76, 3.99, 21.69], [-3.52, 3.99, 23.56], [-1.76, 2.0, 23.73], [-3.52, 3.98, 26.05], [-1.75, 1.98, 26.24], [-3.51, 3.97, 28.09], [-3.51, 1.97, 28.26], [-1.69, 1.99, 30.06], [-21.02, 3.96, 30.16], [-19.35, 2.0, 6.88], [-17.6, 3.99, 7.02], [-19.35, 1.99, 8.92], [-19.36, 3.99, 8.84], [-0.0, 3.99, 10.78], [-19.35, 1.99, 10.97], [0.0, 3.99, 13.25], [-19.35, 2.0, 13.42], [0.0, 3.99, 15.3], [0.0, 2.0, 15.3], [-19.35, 2.0, 17.17], [0.0, 3.99, 17.34], [-19.35, 2.0, 19.64], [-17.59, 0.0, 19.81], [-19.35, 2.0, 21.69], [-19.35, 3.99, 21.69], [-21.11, 3.99, 23.56], [-19.35, 2.0, 23.73], [-21.09, 3.99, 26.05], [-19.34, 1.99, 26.21], [-21.01, 3.98, 28.1], [-21.11, 1.98, 28.24], [-19.2, 2.02, 30.0], [-17.43, 0.01, 30.13], [-1.41, 2.28, 49.12], [-20.41, 2.31, 48.07], [-1.41, 0.31, 46.37], [-1.4, 2.3, 45.19], [-20.4, 0.31, 45.2], [-20.4, 2.3, 43.98], [-1.4, 0.31, 42.45], [-1.41, 2.3, 40.72], [-20.4, 0.31, 40.76], [-20.41, 2.3, 39.03], [-1.41, 0.31, 37.51], [-1.4, 2.31, 36.32], [-20.39, 0.31, 36.34], [-20.41, 2.3, 35.12], [-1.43, 0.4, 33.57], [-20.45, 0.17, 32.31], [-18.3, 2.28, 49.12], [-16.19, 2.31, 48.07], [-18.29, 0.31, 46.37], [-18.29, 2.3, 45.19], [-16.18, 0.31, 45.2], [-16.18, 2.3, 43.98], [-18.29, 0.31, 42.45], [-18.3, 2.3, 40.72], [-16.18, 0.31, 40.76], [-16.18, 2.3, 39.03], [-18.29, 0.31, 37.51], [-18.27, 2.3, 36.31], [-16.17, 0.3, 36.3], [-16.18, 2.29, 35.1], [-18.37, 0.36, 33.52], [-16.25, 0.14, 32.26], [-14.07, 2.28, 49.12], [-11.97, 2.31, 48.07], [-14.07, 0.31, 46.37], [-14.07, 2.3, 45.19], [-11.96, 0.31, 45.2], [-11.96, 2.3, 43.98], [-14.07, 0.31, 42.45], [-14.08, 2.3, 40.72], [-11.96, 0.31, 40.76], [-11.96, 2.3, 39.03], [-14.07, 0.31, 37.51], [-14.07, 2.3, 36.28], [-11.97, 0.3, 36.3], [-11.97, 2.29, 35.1], [-14.05, 0.28, 33.37], [-11.85, 0.14, 32.26], [-9.85, 2.28, 49.12], [-7.74, 2.31, 48.07], [-9.85, 0.31, 46.37], [-9.85, 2.3, 45.19], [-7.74, 0.31, 45.2], [-7.74, 2.3, 43.98], [-9.85, 0.31, 42.45], [-9.85, 2.3, 40.72], [-7.74, 0.31, 40.76], [-7.74, 2.3, 39.03], [-9.85, 0.31, 37.51], [-9.86, 2.3, 36.31], [-7.75, 0.31, 36.34], [-7.74, 2.3, 35.12], [-9.74, 0.37, 33.53], [-7.66, 0.18, 32.31], [-5.63, 2.28, 49.12], [-3.52, 2.31, 48.07], [-5.63, 0.31, 46.37], [-5.63, 2.3, 45.19], [-3.52, 0.31, 45.2], [-3.52, 2.3, 43.98], [-5.63, 0.31, 42.45], [-5.63, 2.3, 40.72], [-3.52, 0.31, 40.76], [-3.52, 2.3, 39.03], [-5.63, 0.31, 37.51], [-5.63, 2.31, 36.32], [-3.51, 0.31, 36.35], [-3.52, 2.31, 35.13], [-5.57, 0.41, 33.57], [-3.5, 0.2, 32.33]], "relaxed_positions_A": [[-15.83, 2.0, 6.88], [-14.08, 3.99, 7.02], [-15.83, 1.99, 8.92], [-15.84, 3.99, 8.84], [-17.59, 3.99, 10.78], [-15.83, 1.99, 10.97], [-17.59, 3.99, 13.25], [-15.83, 2.0, 13.42], [-17.59, 3.99, 15.3], [-17.59, 2.0, 15.3], [-15.83, 2.0, 17.17], [-17.59, 3.99, 17.34], [-15.83, 2.0, 19.64], [-14.07, 0.0, 19.81], [-15.83, 2.0, 21.69], [-15.83, 3.99, 21.69], [-17.59, 3.99, 23.56], [-15.83, 2.0, 23.73], [-17.57, 0.01, 26.01], [-15.83, 2.01, 26.15], [-17.46, 0.02, 28.06], [-17.65, 2.02, 28.11], [-15.73, 2.04, 29.88], [-14.08, 0.03, 29.96], [-12.31, 2.0, 6.88], [-10.56, 3.99, 7.02], [-12.31, 1.99, 8.92], [-12.32, 3.99, 8.84], [-14.08, 3.99, 10.78], [-12.31, 1.99, 10.97], [-14.07, 3.99, 13.25], [-12.31, 2.0, 13.42], [-14.07, 3.99, 15.3], [-14.07, 2.0, 15.3], [-12.31, 2.0, 17.17], [-14.07, 3.99, 17.34], [-12.31, 2.0, 19.64], [-10.56, 0.0, 19.81], [-12.31, 2.0, 21.69], [-12.31, 3.99, 21.69], [-14.07, 3.99, 23.56], [-12.31, 2.0, 23.73], [-14.08, 0.02, 25.93], [-12.31, 2.01, 26.15], [-14.08, 0.02, 27.96], [-14.06, 2.02, 28.01], [-12.41, 2.04, 29.89], [-10.7, 0.02, 30.12], [-8.79, 2.0, 6.88], [-7.04, 3.99, 7.02], [-8.79, 1.99, 8.92], [-8.8, 3.99, 8.84], [-10.56, 3.99, 10.78], [-8.79, 1.99, 10.97], [-10.56, 3.99, 13.25], [-8.8, 2.0, 13.42], [-10.56, 3.99, 15.3], [-10.56, 2.0, 15.3], [-8.8, 2.0, 17.17], [-10.56, 3.99, 17.34], [-8.8, 2.0, 19.64], [-7.04, 0.0, 19.81], [-8.8, 2.0, 21.69], [-8.8, 3.99, 21.69], [-10.56, 3.99, 23.56], [-8.8, 2.0, 23.73], [-10.57, 0.01, 26.01], [-8.8, 2.0, 26.21], [-10.67, 0.02, 28.06], [-10.49, 2.02, 28.12], [-8.94, 2.03, 30.04], [-7.12, 3.98, 30.14], [-5.28, 2.0, 6.88], [-3.52, 3.99, 7.02], [-5.28, 1.99, 8.92], [-5.28, 3.99, 8.84], [-7.04, 3.99, 10.78], [-5.28, 1.99, 10.97], [-7.04, 3.99, 13.25], [-5.28, 2.0, 13.42], [-7.04, 3.99, 15.3], [-7.04, 2.0, 15.3], [-5.28, 2.0, 17.17], [-7.04, 3.99, 17.34], [-5.28, 2.0, 19.64], [-3.52, 0.0, 19.81], [-5.28, 2.0, 21.69], [-5.28, 3.99, 21.69], [-7.04, 3.99, 23.56], [-5.28, 2.0, 23.73], [-7.06, 3.99, 26.04], [-5.28, 1.99, 26.24], [-7.15, 3.99, 28.09], [-6.97, 2.0, 28.18], [-5.32, 1.99, 30.09], [-3.52, 3.96, 30.12], [-1.76, 2.0, 6.88], [-0.0, 3.99, 7.02], [-1.76, 1.99, 8.92], [-1.77, 3.99, 8.84], [-3.52, 3.99, 10.78], [-1.76, 1.99, 10.97], [-3.52, 3.99, 13.25], [-1.76, 2.0, 13.42], [-3.52, 3.99, 15.3], [-3.52, 2.0, 15.3], [-1.76, 2.0, 17.17], [-3.52, 3.99, 17.34], [-1.76, 2.0, 19.64], [0.0, 0.0, 19.81], [-1.76, 2.0, 21.69], [-1.76, 3.99, 21.69], [-3.52, 3.99, 23.56], [-1.76, 2.0, 23.73], [-3.52, 3.99, 26.03], [-1.75, 1.99, 26.24], [-3.53, 3.98, 28.08], [-3.5, 1.98, 28.23], [-1.7, 1.99, 30.08], [-21.02, 3.98, 30.14], [-19.35, 2.0, 6.88], [-17.6, 3.99, 7.02], [-19.35, 1.99, 8.92], [-19.36, 3.99, 8.84], [-0.0, 3.99, 10.78], [-19.35, 1.99, 10.97], [0.0, 3.99, 13.25], [-19.35, 2.0, 13.42], [0.0, 3.99, 15.3], [0.0, 2.0, 15.3], [-19.35, 2.0, 17.17], [0.0, 3.99, 17.34], [-19.35, 2.0, 19.64], [-17.59, 0.0, 19.81], [-19.35, 2.0, 21.69], [-19.35, 3.99, 21.69], [-21.11, 3.99, 23.56], [-19.35, 2.0, 23.73], [-21.08, 3.99, 26.04], [-19.34, 2.0, 26.21], [-20.99, 3.99, 28.09], [-21.17, 2.0, 28.19], [-19.2, 2.03, 30.04], [-17.44, 0.02, 30.12], [-1.41, 2.24, 49.17], [-20.41, 2.28, 48.12], [-1.4, 0.27, 46.42], [-1.4, 2.26, 45.24], [-20.4, 0.27, 45.25], [-20.4, 2.26, 44.02], [-1.4, 0.27, 42.5], [-1.41, 2.26, 40.76], [-20.4, 0.27, 40.81], [-20.4, 2.26, 39.08], [-1.4, 0.27, 37.56], [-1.4, 2.27, 36.35], [-20.39, 0.27, 36.36], [-20.4, 2.26, 35.14], [-1.43, 0.36, 33.53], [-20.46, 0.16, 32.31], [-18.29, 2.24, 49.17], [-16.18, 2.28, 48.12], [-18.29, 0.27, 46.42], [-18.29, 2.26, 45.24], [-16.18, 0.27, 45.25], [-16.18, 2.26, 44.02], [-18.29, 0.27, 42.5], [-18.3, 2.26, 40.76], [-16.18, 0.27, 40.81], [-16.18, 2.26, 39.08], [-18.29, 0.27, 37.56], [-18.27, 2.26, 36.34], [-16.17, 0.26, 36.33], [-16.18, 2.25, 35.13], [-18.38, 0.31, 33.49], [-16.27, 0.14, 32.31], [-14.07, 2.24, 49.17], [-11.96, 2.28, 48.12], [-14.07, 0.27, 46.42], [-14.07, 2.26, 45.24], [-11.96, 0.27, 45.25], [-11.96, 2.26, 44.02], [-14.07, 0.27, 42.5], [-14.07, 2.26, 40.76], [-11.96, 0.27, 40.81], [-11.96, 2.26, 39.08], [-14.07, 0.27, 37.56], [-14.07, 2.26, 36.32], [-11.97, 0.26, 36.33], [-11.96, 2.25, 35.13], [-14.06, 0.24, 33.34], [-11.85, 0.14, 32.3], [-9.85, 2.24, 49.17], [-7.74, 2.28, 48.12], [-9.85, 0.27, 46.42], [-9.85, 2.26, 45.24], [-7.73, 0.27, 45.25], [-7.74, 2.26, 44.02], [-9.84, 0.27, 42.5], [-9.85, 2.26, 40.76], [-7.73, 0.27, 40.81], [-7.74, 2.26, 39.08], [-9.85, 0.27, 37.56], [-9.86, 2.26, 36.34], [-7.74, 0.27, 36.36], [-7.74, 2.26, 35.14], [-9.74, 0.31, 33.5], [-7.66, 0.16, 32.31], [-5.63, 2.24, 49.17], [-3.52, 2.28, 48.12], [-5.62, 0.27, 46.42], [-5.62, 2.26, 45.24], [-3.51, 0.27, 45.25], [-3.51, 2.26, 44.02], [-5.62, 0.27, 42.5], [-5.63, 2.26, 40.76], [-3.51, 0.27, 40.81], [-3.51, 2.26, 39.08], [-5.62, 0.27, 37.56], [-5.63, 2.27, 36.35], [-3.51, 0.27, 36.37], [-3.51, 2.27, 35.15], [-5.58, 0.37, 33.53], [-3.51, 0.17, 32.33]], "largest_force_eV_per_A": 0.032}, "notes_on_the_results": {"warnings": ["AgLaOS's bare levels, and so the dipole, are those of its partly filled plane, and may be far from a real surface's. So may the line-up, where the crystals hardly bond."]}, "run_times": ["structure search with the learned potential PET-MAD and D3 (224 atoms): 377 s on 16 vCPUs (AMD EPYC).", "r²SCAN+rVV10 potentials and edges of a bulk crystal in our DFT code, 2 runs (6 to 8 atoms): 5 to 13 s each on 16 vCPUs (AMD EPYC, Intel Xeon).", "HSE06 band edges of a bulk crystal in our DFT code, 2 runs (6 to 8 atoms): 12 to 17 s each on 16 vCPUs (AMD EPYC, Intel Xeon).", "r²SCAN+rVV10 relaxation of a slab in our DFT code, 3 runs (80 to 224 atoms): 254 to 3,231 s each on 16 vCPUs (Intel Xeon).", "r²SCAN+rVV10 single point of a slab in our DFT code (224 atoms): 447 s on 60 vCPUs (Intel Xeon).", "r²SCAN+rVV10 single point of a slab in our DFT code, 2 runs (80 to 144 atoms): 148 to 202 s each on 16 vCPUs (Intel Xeon)."]}